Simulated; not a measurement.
{"material": "P4₂/mnm TaO₂(110) on C2/c Y₂SiO₅(20-1)", "family": "metals on semiconductors and insulators", "design": {"substrate": "Y2SiO5", "film": "TaO2", "fit": 1}, "method": "One abrupt interface between two stoichiometric slabs in vacuum, at 0 K, with the film strained to the substrate. Indices are on the axes of each space group's standard setting. Each crystal was relaxed beforehand in r²SCAN+rVV10 in VASP. The learned potential PET-MAD ranked its faces and endings, and with D3 chose the arrangement, and but for magnetic metals and some other magnets set the film's thinning and inner displacements and each slab's far face, which DFT holds as they are. r²SCAN+rVV10 in our DFT code (PAW, 480 eV, dipole correction) relaxed up to 6 Å on each side of the interface, and the same atoms of each slab alone, for up to three pairs of endings. The values are those of the pair with the highest work of separation less the cost of its two cuts, which is the potential's less what the bare slabs gain in DFT. Band edges are those of the unstrained bulk crystals in HSE06, plus any spin–orbit shift from r²SCAN in VASP, lined up by the atoms' potentials in each slab's middle, and followed to the interface along any field there.", "check_against_measurements": {"summary": "The barriers were compared with published measurements on 249 pairs, whatever face was measured and with a pair's two barriers related by its measured gap, and were 0.45 eV off for electrons and 0.53 for holes (root mean square), with the largest misses on wide gaps. Their differences between two substrates under one metal beat predicting none, though for electrons only narrowly without the gaps of over 5 eV, but those between two metals on one substrate didn't: they were 0.44 eV off against 0.38, though 70% of those measured at 0.2 eV or more had the right sign. The works were compared with those of 62 pairs, mostly from liquid drops on ceramics or glass and then raised by 28% (the median by which the solid metals' calculated surface energies exceed their liquids' measured surface tensions), and were 0.76 J/m² too high on average, most of all on nitrides, SiC and diamond, and their differences were worse than predicting none (1.04 against 0.54 J/m²). The dipole is unchecked. Where two metals' barriers were calculated to differ by 0.65 eV or more, the measured difference was typically a third of that, so a ranking of metals is the calculation's, and may not hold in real contacts. The 25 electron barriers that were calculated at 0.6 eV or less, with 1.5 eV or more for holes, were 0.5 eV too low on average. About a fifth of the library was added after this comparison: most of its magnets, ordered alloys and semimetals, every crystal of over 24 atoms, and those with Pr, Nd or a noble gas. Eleven electron barriers with those metals, seven of them Cr's, were then 0.77 eV off, or 0.43 without Cr on BN, which was 2.2 eV too low. Three more were stopped unfinished.", "properties": {"electron barrier": {"bar": "missed, with an error in a change of substrate of 0.63 eV, against a bar of 0.40 and 1.31 for predicting no change", "least_change_taken_as_resolved": "0.65 eV"}, "hole barrier": {"bar": "missed, with an error in a change of substrate of 0.80 eV, against a bar of 0.40 and 1.71 for predicting no change", "least_change_taken_as_resolved": "0.8 eV"}}, "failed": {"a barrier's change between two metals on one substrate": "an error of 0.44 eV, against a bar of 0.40 and 0.38 for predicting no change", "work of separation": "an error in a change of 1.04 J/m², against a bar of 0.45 and 0.54 for predicting no change"}}, "known_limit": "Against measurements of liquid metals on crystals with a gap, this method's works of separation did worse than predicting no change. They are those of ideal, clean faces, and can be many times the measured ones, above all on diamond, SiC and nitrides. Our DFT code often warns that a k-mesh, which is shifted off Γ, lacks the crystal's symmetry. For 107 bulk crystals with that warning, the HSE06 gaps were within 0.1 eV of VASP's. Its effect on the slabs is untested.", "warnings": ["Only those faces of Y₂SiO₅ that have small cells were tried, so it may have one of lower energy.", "Nothing tests how far the two crystals would react in time, or whether this interface could be grown. Other faces, endings or oxygen contents can give very different values."], "caution": "Some of these results are doubtful; see the notes after them.", "substrate": {"formula": "Y2SiO5", "space_group": "C2/c", "lattice_lengths_A": [14.412, 6.704, 10.377], "face": "(20-1)", "cells_in_the_ending": 1, "outer_planes_before_relaxing": "O, YO at 1.0 Å, YSiO₂ at 1.5 Å, O at 1.6 Å", "on_the_relaxed_bare_face": "each element's outermost atom lies at a depth of 0.0 Å for O, 0.9 Å for Y and 1.1 Å for Si", "hse06_gap_eV": 6.56, "r2scan_rvv10_gap_without_spin_orbit_coupling_eV": 5.42, "spin_orbit_coupling_included": true, "bare_ionisation_energy_eV": 7.45, "bare_electron_affinity_eV": 0.89}, "film": {"formula": "TaO2", "space_group": "P4_2/mnm", "lattice_lengths_A": [4.948, 4.948, 2.853], "face": "(110)", "cells_in_the_ending": 1, "outer_planes_before_relaxing": "O, Ta₂O₂ at 1.5 Å", "on_the_relaxed_bare_face": "each element's outermost atom lies at a depth of 0.0 Å for O and 1.1 Å for Ta", "note": "The lattice lengths are the unstrained crystal's, and the bare levels the strained film's.", "bare_work_function_eV": 4.14}, "fit": "6 cells of TaO₂(110) on 2 of Y₂SiO₅(20-1), with [1-10] along [010], in 119.8 Å² and 336 atoms; the film is strained by +4.4% and −4.2% in the plane and −0.7% along its normal", "values": {"electron_barrier_eV": 1.77, "hole_barrier_eV": 4.79, "work_of_separation_J_per_m2": 1.34, "shortest_distance_across_A": 1.98, "interface_dipole_eV": 1.48}, "standard_errors": {}, "definitions": {"electron_barrier_eV": "The substrate's conduction edge less the Fermi level.", "hole_barrier_eV": "The Fermi level less the substrate's valence edge.", "work_of_separation_J_per_m2": "The energy to part the interface into two relaxed slabs, with the film still strained.", "shortest_distance_across_A": "The shortest distance between an atom of the substrate and one of the film.", "interface_dipole_eV": "How far joining raises the film's levels against the substrate's, from where a common vacuum level puts them."}, "search": ["the learned potential PET-MAD, with D3's dispersion, relaxed 32 placings, and has a work of separation of 1.36 J/m² for this one", "Y₂SiO₅ ends, before relaxing and in one cell of its face, in O, YO at 1.0 Å, YSiO₂ at 1.5 Å, O at 1.6 Å", "TaO₂ ends, before relaxing and in one cell of its face, in O, Ta₂O₂ at 1.5 Å"], "other_endings": [], "bonding": "shortest distance across 1.98 Å (Ta–O, the film's atom first); contacts within 1.17 times their covalent radii and 0.7 Å of both atoms' shortest: Ta–O 4.2 per nm² at 1.98–2.26 Å, O–Y 7.5 per nm² at 2.17–2.97 Å", "structure": {"cell_A": [[6.704, 0.0, 0.0], [0.0, 17.875, 0.0], [0.0, 0.0, 48.0]], "symbols": "O O Y O Si Y O O O O Y Si O Y O O O O Y O Si Y O O O O Y Si O Y O O O O Y O Si Y O O O O Y Si O Y O O O O Y O Si Y O O O O Y Si O Y O O O O Y O Si Y O O O O Y Si O Y O O O O Y O Si Y O O O O Y Si O Y O O O O Y O Si Y O O O O Y Si O Y O O O O Y O Si Y O O O O Y Si O Y O O O O Y O Si Y O O O O Y Si O Y O O O O Y O Si Y O O O O Y Si O Y O O O O Y O Si Y O O O O Y Si O Y O O O O Y O Si Y O O O O Y Si O Y O O O Ta Ta O O O O Ta Ta O O O O Ta Ta O O O O Ta Ta O O O O Ta Ta O O O O Ta Ta O O O O Ta Ta O O O O Ta Ta O O O O Ta Ta O O O O Ta Ta O O O O Ta Ta O O O O Ta Ta O O O O Ta Ta O O O O Ta Ta O O O O Ta Ta O O O O Ta Ta O O O O Ta Ta O O O O Ta Ta O O O O Ta Ta O O O O Ta Ta O O O O Ta Ta O O O O Ta Ta O O O O Ta Ta O O O O Ta Ta O O O", "substrate_atoms": 192, "positions_from_the_learned_potential_A": [[3.13, 0.92, 6.8], [0.35, 5.81, 7.35], [4.96, 5.24, 7.74], [4.93, 7.51, 7.75], [2.76, 1.95, 7.95], [0.36, 7.99, 7.92], [2.53, 8.72, 8.17], [3.58, 3.39, 7.83], [3.18, 6.13, 8.77], [3.43, 1.19, 9.28], [5.62, 1.94, 8.82], [3.66, 7.71, 8.74], [1.22, 2.35, 8.42], [1.45, 4.76, 8.9], [5.94, 4.15, 9.28], [0.81, 6.86, 9.9], [4.19, 8.21, 10.19], [6.09, 1.83, 10.85], [1.71, 1.26, 10.99], [1.45, 3.86, 11.17], [0.59, 7.22, 11.45], [5.89, 4.04, 11.52], [3.84, 4.97, 11.62], [6.63, 8.68, 11.73], [3.36, 2.42, 12.08], [6.27, 6.15, 12.11], [4.2, 7.12, 12.2], [2.74, 3.92, 12.21], [1.94, 7.29, 12.41], [5.06, 0.92, 12.6], [0.65, 0.38, 12.81], [5.72, 2.97, 13.47], [2.37, 4.36, 13.72], [4.0, 6.96, 14.38], [1.71, 6.41, 14.59], [5.29, 0.04, 14.78], [6.09, 3.41, 14.98], [0.85, 0.22, 14.99], [2.91, 1.18, 15.08], [0.01, 4.91, 15.11], [6.7, 7.56, 15.62], [0.44, 2.36, 15.65], [2.5, 3.32, 15.74], [3.96, 0.13, 15.75], [4.77, 3.5, 15.95], [4.99, 6.06, 16.14], [2.7, 5.52, 16.35], [4.33, 8.11, 17.01], [4.33, 0.57, 17.26], [2.7, 3.16, 17.92], [4.99, 2.62, 18.13], [4.77, 5.18, 18.32], [3.96, 8.55, 18.52], [2.5, 5.36, 18.53], [0.44, 6.33, 18.62], [6.7, 1.12, 18.65], [0.01, 3.77, 19.16], [2.91, 7.5, 19.19], [0.85, 8.47, 19.27], [6.09, 5.27, 19.29], [5.29, 8.64, 19.48], [1.71, 2.27, 19.68], [4.0, 1.73, 19.88], [2.37, 4.32, 20.55], [5.72, 5.71, 20.8], [0.65, 8.31, 21.46], [5.06, 7.76, 21.67], [1.94, 1.39, 21.86], [2.72, 4.73, 22.06], [4.2, 1.58, 22.02], [6.27, 2.54, 22.18], [3.34, 6.23, 22.23], [3.34, 8.92, 22.65], [3.8, 3.71, 22.73], [5.82, 4.67, 22.78], [0.61, 1.49, 22.82], [1.39, 4.75, 23.04], [1.65, 7.44, 23.18], [5.98, 6.81, 23.47], [4.26, 0.47, 23.96], [0.91, 1.9, 24.36], [6.04, 4.48, 25.31], [1.57, 3.97, 25.18], [1.29, 6.47, 25.24], [3.86, 0.99, 25.42], [5.8, 6.75, 25.59], [3.65, 7.57, 25.65], [3.27, 2.52, 25.52], [3.08, 5.14, 26.41], [6.14, 8.94, 26.08], [0.63, 0.55, 26.12], [2.48, 6.66, 26.34], [5.24, 1.14, 26.25], [4.84, 3.35, 26.81], [0.66, 2.38, 27.47], [1.73, 7.38, 27.59], [6.48, 9.86, 6.8], [3.7, 14.74, 7.35], [1.61, 14.17, 7.74], [1.58, 16.45, 7.75], [6.11, 10.89, 7.95], [3.71, 16.93, 7.92], [5.88, 17.66, 8.17], [0.23, 12.32, 7.83], [6.53, 15.07, 8.77], [0.08, 10.12, 9.28], [2.27, 10.87, 8.82], [0.31, 16.64, 8.74], [4.58, 11.28, 8.42], [4.8, 13.7, 8.9], [2.59, 13.08, 9.28], [4.16, 15.8, 9.9], [0.84, 17.15, 10.19], [2.74, 10.77, 10.85], [5.07, 10.2, 10.99], [4.8, 12.8, 11.17], [3.94, 16.16, 11.45], [2.54, 12.97, 11.52], [0.49, 13.9, 11.62], [3.28, 17.62, 11.73], [0.01, 11.36, 12.08], [2.91, 15.09, 12.11], [0.85, 16.05, 12.2], [6.09, 12.86, 12.21], [5.29, 16.23, 12.41], [1.71, 9.86, 12.6], [4.0, 9.31, 12.81], [2.37, 11.91, 13.47], [5.72, 13.3, 13.72], [0.65, 15.89, 14.38], [5.06, 15.35, 14.59], [1.94, 8.98, 14.78], [2.74, 12.34, 14.98], [4.2, 9.15, 14.99], [6.27, 10.12, 15.08], [3.36, 13.85, 15.11], [3.34, 16.5, 15.62], [3.79, 11.29, 15.65], [5.86, 12.26, 15.74], [0.61, 9.07, 15.75], [1.41, 12.44, 15.95], [1.64, 15.0, 16.14], [6.06, 14.46, 16.35], [0.98, 17.05, 17.01], [0.98, 9.51, 17.26], [6.06, 12.1, 17.92], [1.64, 11.56, 18.13], [1.41, 14.12, 18.32], [0.61, 17.49, 18.52], [5.86, 14.3, 18.53], [3.79, 15.26, 18.62], [3.34, 10.05, 18.65], [3.36, 12.71, 19.16], [6.27, 16.44, 19.19], [4.2, 17.4, 19.27], [2.74, 14.21, 19.29], [1.94, 17.58, 19.48], [5.06, 11.21, 19.68], [0.65, 10.66, 19.88], [5.72, 13.26, 20.55], [2.37, 14.65, 20.8], [4.0, 17.24, 21.46], [1.71, 16.7, 21.67], [5.29, 10.33, 21.86], [6.11, 13.7, 22.03], [0.86, 10.52, 22.04], [2.92, 11.51, 22.23], [0.07, 15.18, 22.19], [0.01, 17.85, 22.73], [0.4, 12.66, 22.78], [2.47, 13.67, 22.83], [3.96, 10.41, 22.82], [4.78, 13.84, 23.0], [5.03, 16.34, 23.14], [2.87, 15.81, 23.52], [1.01, 9.45, 24.05], [4.33, 10.78, 24.35], [2.75, 13.5, 25.03], [5.09, 12.82, 25.02], [5.09, 15.21, 25.73], [0.57, 9.96, 25.52], [2.87, 15.62, 25.76], [0.7, 16.16, 25.32], [0.1, 11.54, 25.49], [0.36, 14.1, 27.14], [2.79, 17.85, 26.07], [4.04, 9.66, 26.38], [6.5, 15.51, 26.5], [1.86, 10.13, 26.5], [1.83, 12.4, 26.66], [4.14, 11.96, 26.77], [0.1, 16.66, 27.65], [0.76, 1.84, 41.2], [4.17, 1.83, 39.76], [0.96, 3.33, 40.02], [2.99, 3.32, 40.49], [5.56, 3.32, 39.93], [0.88, 1.84, 38.55], [4.0, 1.84, 37.89], [0.73, 1.84, 36.49], [4.07, 3.33, 36.42], [6.05, 3.33, 36.58], [2.1, 3.33, 36.47], [4.08, 1.84, 35.04], [0.72, 1.84, 34.46], [4.02, 1.98, 32.99], [0.77, 3.1, 32.98], [2.61, 3.52, 33.2], [5.57, 3.31, 33.21], [0.79, 1.78, 31.44], [3.98, 1.49, 31.06], [0.79, 2.04, 29.37], [4.15, 3.26, 30.17], [6.09, 3.32, 29.86], [2.21, 3.4, 29.88], [4.07, 1.96, 28.56], [0.76, 4.82, 41.2], [4.17, 4.81, 39.76], [0.96, 6.31, 40.02], [2.99, 6.3, 40.49], [5.56, 6.3, 39.93], [0.88, 4.82, 38.55], [4.0, 4.82, 37.89], [0.73, 4.82, 36.49], [4.07, 6.31, 36.42], [6.05, 6.31, 36.58], [2.1, 6.31, 36.47], [4.08, 4.82, 35.04], [0.72, 4.82, 34.46], [4.15, 4.72, 33.01], [0.77, 6.4, 33.06], [2.79, 6.31, 32.98], [5.48, 6.34, 33.16], [0.67, 4.81, 31.72], [4.45, 5.01, 31.09], [0.82, 4.89, 29.85], [4.4, 6.25, 29.46], [6.35, 6.12, 28.76], [2.41, 6.14, 29.76], [4.28, 4.56, 28.58], [0.76, 7.8, 41.2], [4.17, 7.79, 39.76], [0.96, 9.29, 40.02], [2.99, 9.27, 40.49], [5.56, 9.28, 39.93], [0.88, 7.8, 38.55], [4.0, 7.8, 37.89], [0.73, 7.8, 36.49], [4.07, 9.29, 36.42], [6.05, 9.29, 36.58], [2.1, 9.29, 36.47], [4.08, 7.8, 35.04], [0.72, 7.8, 34.46], [4.12, 7.91, 32.96], [0.78, 9.09, 32.97], [2.67, 9.39, 33.11], [5.57, 9.35, 33.23], [0.74, 7.69, 31.45], [4.45, 7.54, 31.03], [0.98, 7.6, 29.43], [4.25, 9.27, 30.02], [6.33, 9.18, 29.54], [2.24, 9.25, 29.89], [4.27, 7.83, 28.47], [0.76, 10.77, 41.2], [4.17, 10.76, 39.76], [0.96, 12.26, 40.02], [2.99, 12.25, 40.49], [5.56, 12.26, 39.93], [0.88, 10.78, 38.55], [4.0, 10.78, 37.89], [0.73, 10.78, 36.49], [4.07, 12.27, 36.42], [6.05, 12.27, 36.58], [2.1, 12.27, 36.47], [4.08, 10.78, 35.04], [0.72, 10.78, 34.46], [4.16, 10.68, 32.76], [0.74, 12.39, 33.0], [2.71, 12.08, 32.97], [5.41, 12.33, 33.02], [0.66, 10.76, 31.66], [4.36, 11.11, 30.8], [0.81, 10.78, 29.76], [4.32, 12.28, 28.7], [6.3, 11.8, 28.53], [2.09, 12.15, 29.01], [4.12, 10.32, 28.44], [0.76, 13.75, 41.2], [4.17, 13.74, 39.76], [0.96, 15.24, 40.02], [2.99, 15.23, 40.49], [5.56, 15.24, 39.93], [0.88, 13.76, 38.55], [4.0, 13.76, 37.89], [0.73, 13.76, 36.49], [4.07, 15.24, 36.42], [6.05, 15.25, 36.58], [2.1, 15.25, 36.47], [4.08, 13.76, 35.04], [0.72, 13.76, 34.46], [3.92, 13.75, 32.98], [0.75, 15.07, 32.94], [2.66, 15.44, 33.09], [5.44, 15.18, 33.0], [0.59, 13.71, 31.39], [3.74, 13.88, 31.09], [0.33, 13.55, 29.4], [4.08, 14.97, 29.57], [5.98, 15.37, 29.79], [1.89, 15.22, 29.48], [3.56, 13.99, 27.97], [0.76, 16.73, 41.2], [4.17, 16.72, 39.76], [0.96, 0.35, 40.02], [2.99, 0.34, 40.49], [5.56, 0.34, 39.93], [0.88, 16.74, 38.55], [4.0, 16.74, 37.89], [0.73, 16.74, 36.49], [4.07, 0.35, 36.42], [6.05, 0.36, 36.58], [2.1, 0.36, 36.47], [4.08, 16.74, 35.04], [0.72, 16.74, 34.46], [4.15, 16.71, 32.95], [0.79, 0.44, 33.0], [2.76, 0.28, 33.08], [5.44, 0.39, 33.03], [0.74, 16.75, 31.59], [4.03, 16.72, 30.94], [0.71, 16.69, 29.63], [4.11, 0.25, 29.41], [6.12, 0.48, 29.49], [1.99, 0.35, 29.31], [4.04, 16.62, 28.31]], "relaxed_positions_A": [[3.13, 0.92, 6.8], [0.35, 5.81, 7.35], [4.96, 5.24, 7.74], [4.93, 7.51, 7.75], [2.76, 1.95, 7.95], [0.36, 7.99, 7.92], [2.53, 8.72, 8.17], [3.58, 3.39, 7.83], [3.18, 6.13, 8.77], [3.43, 1.19, 9.28], [5.62, 1.94, 8.82], [3.66, 7.71, 8.74], [1.22, 2.35, 8.42], [1.45, 4.76, 8.9], [5.94, 4.15, 9.28], [0.81, 6.86, 9.9], [4.19, 8.21, 10.19], [6.09, 1.83, 10.85], [1.71, 1.26, 10.99], [1.45, 3.86, 11.17], [0.59, 7.22, 11.45], [5.89, 4.04, 11.52], [3.84, 4.97, 11.62], [6.63, 8.68, 11.73], [3.36, 2.42, 12.08], [6.27, 6.15, 12.11], [4.2, 7.12, 12.2], [2.74, 3.92, 12.21], [1.94, 7.29, 12.41], [5.06, 0.92, 12.6], [0.65, 0.38, 12.81], [5.72, 2.97, 13.47], [2.37, 4.36, 13.72], [4.0, 6.96, 14.38], [1.71, 6.41, 14.59], [5.29, 0.04, 14.78], [6.09, 3.41, 14.98], [0.85, 0.22, 14.99], [2.91, 1.18, 15.08], [0.01, 4.91, 15.11], [6.7, 7.56, 15.62], [0.44, 2.36, 15.65], [2.5, 3.32, 15.74], [3.96, 0.13, 15.75], [4.77, 3.5, 15.95], [4.99, 6.06, 16.14], [2.7, 5.52, 16.35], [4.33, 8.11, 17.01], [4.33, 0.57, 17.26], [2.7, 3.16, 17.92], [4.99, 2.62, 18.13], [4.77, 5.18, 18.32], [3.96, 8.55, 18.52], [2.5, 5.36, 18.53], [0.44, 6.33, 18.62], [6.7, 1.12, 18.65], [0.01, 3.77, 19.16], [2.91, 7.5, 19.19], [0.85, 8.47, 19.27], [6.09, 5.27, 19.29], [5.29, 8.64, 19.48], [1.71, 2.27, 19.68], [4.0, 1.73, 19.88], [2.37, 4.32, 20.55], [5.72, 5.71, 20.8], [0.65, 8.31, 21.46], [5.06, 7.76, 21.67], [1.94, 1.39, 21.86], [2.73, 4.74, 22.07], [4.21, 1.58, 22.03], [6.28, 2.54, 22.16], [3.3, 6.26, 22.2], [3.29, 8.94, 22.57], [3.83, 3.72, 22.69], [5.85, 4.66, 22.84], [0.62, 1.49, 22.83], [1.42, 4.74, 23.07], [1.66, 7.46, 23.24], [5.93, 6.83, 23.46], [4.2, 0.48, 23.92], [0.91, 1.91, 24.37], [5.99, 4.49, 25.23], [1.55, 3.95, 25.27], [1.13, 6.45, 25.25], [3.86, 1.0, 25.4], [5.63, 6.76, 25.57], [3.44, 7.65, 25.42], [3.31, 2.54, 25.53], [3.05, 5.25, 26.36], [6.06, 8.95, 26.04], [0.68, 0.56, 26.18], [2.38, 6.73, 26.27], [5.28, 1.07, 26.17], [4.96, 3.27, 26.81], [0.55, 2.52, 27.38], [1.62, 7.49, 27.5], [6.48, 9.86, 6.8], [3.7, 14.74, 7.35], [1.61, 14.17, 7.74], [1.58, 16.45, 7.75], [6.11, 10.89, 7.95], [3.71, 16.93, 7.92], [5.88, 17.66, 8.17], [0.23, 12.32, 7.83], [6.53, 15.07, 8.77], [0.08, 10.12, 9.28], [2.27, 10.87, 8.82], [0.31, 16.64, 8.74], [4.58, 11.28, 8.42], [4.8, 13.7, 8.9], [2.59, 13.08, 9.28], [4.16, 15.8, 9.9], [0.84, 17.15, 10.19], [2.74, 10.77, 10.85], [5.07, 10.2, 10.99], [4.8, 12.8, 11.17], [3.94, 16.16, 11.45], [2.54, 12.97, 11.52], [0.49, 13.9, 11.62], [3.28, 17.62, 11.73], [0.01, 11.36, 12.08], [2.91, 15.09, 12.11], [0.85, 16.05, 12.2], [6.09, 12.86, 12.21], [5.29, 16.23, 12.41], [1.71, 9.86, 12.6], [4.0, 9.31, 12.81], [2.37, 11.91, 13.47], [5.72, 13.3, 13.72], [0.65, 15.89, 14.38], [5.06, 15.35, 14.59], [1.94, 8.98, 14.78], [2.74, 12.34, 14.98], [4.2, 9.15, 14.99], [6.27, 10.12, 15.08], [3.36, 13.85, 15.11], [3.34, 16.5, 15.62], [3.79, 11.29, 15.65], [5.86, 12.26, 15.74], [0.61, 9.07, 15.75], [1.41, 12.44, 15.95], [1.64, 15.0, 16.14], [6.06, 14.46, 16.35], [0.98, 17.05, 17.01], [0.98, 9.51, 17.26], [6.06, 12.1, 17.92], [1.64, 11.56, 18.13], [1.41, 14.12, 18.32], [0.61, 17.49, 18.52], [5.86, 14.3, 18.53], [3.79, 15.26, 18.62], [3.34, 10.05, 18.65], [3.36, 12.71, 19.16], [6.27, 16.44, 19.19], [4.2, 17.4, 19.27], [2.74, 14.21, 19.29], [1.94, 17.58, 19.48], [5.06, 11.21, 19.68], [0.65, 10.66, 19.88], [5.72, 13.26, 20.55], [2.37, 14.65, 20.8], [4.0, 17.24, 21.46], [1.71, 16.7, 21.67], [5.29, 10.33, 21.86], [6.1, 13.7, 22.04], [0.87, 10.52, 22.06], [2.92, 11.53, 22.18], [0.05, 15.19, 22.16], [0.0, 17.86, 22.72], [0.42, 12.66, 22.75], [2.46, 13.71, 22.86], [3.94, 10.42, 22.81], [4.77, 13.81, 22.99], [4.99, 16.33, 23.17], [2.86, 15.81, 23.46], [0.99, 9.48, 24.06], [4.26, 10.78, 24.35], [2.77, 13.53, 25.03], [5.01, 12.81, 25.05], [5.18, 15.27, 25.57], [0.5, 9.97, 25.53], [2.99, 15.62, 25.98], [0.87, 16.09, 25.33], [0.05, 11.55, 25.49], [0.29, 14.07, 27.15], [2.81, 17.87, 26.07], [3.95, 9.62, 26.47], [6.56, 15.5, 26.43], [1.77, 10.14, 26.56], [1.84, 12.41, 26.61], [4.08, 11.87, 26.73], [0.09, 16.66, 27.57], [0.78, 1.82, 41.18], [4.2, 1.81, 39.74], [0.99, 3.31, 40.0], [3.02, 3.3, 40.47], [5.59, 3.3, 39.91], [0.91, 1.82, 38.53], [4.03, 1.82, 37.87], [0.75, 1.83, 36.47], [4.1, 3.31, 36.4], [6.08, 3.32, 36.56], [2.12, 3.32, 36.45], [4.1, 1.82, 35.02], [0.75, 1.82, 34.45], [4.01, 1.96, 32.91], [0.81, 3.07, 32.96], [2.63, 3.48, 33.37], [5.58, 3.32, 33.12], [0.85, 1.75, 31.34], [3.97, 1.41, 30.99], [0.73, 2.04, 29.36], [4.11, 3.19, 30.16], [6.02, 3.37, 29.88], [2.28, 3.37, 29.56], [4.12, 1.9, 28.49], [0.78, 4.8, 41.18], [4.2, 4.79, 39.74], [0.99, 6.29, 40.0], [3.02, 6.28, 40.47], [5.59, 6.28, 39.91], [0.91, 4.8, 38.53], [4.03, 4.8, 37.87], [0.75, 4.8, 36.47], [4.1, 6.29, 36.4], [6.08, 6.29, 36.56], [2.12, 6.29, 36.45], [4.1, 4.8, 35.02], [0.75, 4.8, 34.45], [4.12, 4.68, 32.92], [0.78, 6.42, 33.0], [2.82, 6.33, 32.96], [5.51, 6.18, 33.06], [0.83, 4.76, 31.7], [4.25, 5.0, 30.99], [0.84, 4.7, 29.85], [4.27, 6.25, 29.31], [6.37, 6.18, 29.16], [2.3, 6.12, 29.55], [4.37, 4.57, 28.48], [0.78, 7.78, 41.18], [4.2, 7.77, 39.74], [0.99, 9.27, 40.0], [3.02, 9.26, 40.47], [5.59, 9.26, 39.91], [0.91, 7.78, 38.53], [4.03, 7.78, 37.87], [0.75, 7.78, 36.47], [4.1, 9.27, 36.4], [6.08, 9.27, 36.56], [2.12, 9.27, 36.45], [4.1, 7.78, 35.02], [0.75, 7.78, 34.45], [4.29, 7.89, 32.88], [0.72, 9.06, 32.92], [2.69, 9.21, 33.01], [5.61, 9.46, 33.41], [0.77, 7.58, 31.33], [4.39, 7.51, 30.9], [1.03, 7.81, 29.36], [4.36, 9.35, 30.12], [6.19, 9.1, 29.43], [2.42, 9.12, 29.96], [4.3, 7.65, 28.08], [0.78, 10.76, 41.18], [4.2, 10.75, 39.74], [0.99, 12.25, 40.0], [3.02, 12.23, 40.47], [5.59, 12.24, 39.91], [0.91, 10.76, 38.53], [4.03, 10.76, 37.87], [0.75, 10.76, 36.47], [4.1, 12.25, 36.4], [6.08, 12.25, 36.56], [2.12, 12.25, 36.45], [4.1, 10.76, 35.02], [0.75, 10.76, 34.45], [4.16, 10.61, 32.8], [0.7, 12.39, 32.95], [2.68, 11.99, 33.01], [5.37, 12.32, 33.0], [0.68, 10.73, 31.52], [4.27, 11.16, 30.86], [0.94, 10.53, 29.65], [4.24, 12.33, 28.67], [6.24, 11.87, 28.82], [2.0, 12.18, 28.94], [3.98, 10.34, 28.52], [0.78, 13.73, 41.18], [4.2, 13.72, 39.74], [0.99, 15.22, 40.0], [3.02, 15.21, 40.47], [5.59, 15.22, 39.91], [0.91, 13.74, 38.53], [4.03, 13.74, 37.87], [0.75, 13.74, 36.47], [4.1, 15.23, 36.4], [6.08, 15.23, 36.56], [2.12, 15.23, 36.45], [4.1, 13.74, 35.02], [0.75, 13.74, 34.45], [3.77, 13.67, 32.96], [0.77, 15.02, 32.91], [2.73, 15.41, 33.14], [5.4, 15.18, 32.98], [0.51, 13.58, 31.24], [3.75, 13.93, 31.15], [0.27, 13.66, 29.37], [3.96, 14.88, 29.46], [5.88, 15.39, 29.64], [1.81, 15.17, 29.37], [3.58, 14.03, 27.68], [0.78, 16.71, 41.18], [4.2, 16.7, 39.74], [0.99, 0.33, 40.0], [3.02, 0.32, 40.47], [5.59, 0.32, 39.91], [0.91, 16.72, 38.53], [4.03, 16.72, 37.87], [0.75, 16.72, 36.47], [4.1, 0.33, 36.4], [6.08, 0.34, 36.56], [2.12, 0.34, 36.45], [4.1, 16.72, 35.02], [0.75, 16.72, 34.45], [4.2, 16.74, 32.85], [0.82, 0.44, 32.97], [2.76, 0.22, 33.08], [5.48, 0.34, 33.0], [0.72, 16.69, 31.53], [3.95, 16.69, 30.9], [0.65, 16.74, 29.6], [4.04, 0.19, 29.32], [6.05, 0.4, 29.45], [1.98, 0.31, 29.2], [3.94, 16.56, 28.17]], "largest_force_eV_per_A": 0.075}, "notes_on_the_results": {"warnings": ["The joined cell has rearranged, moving an atom of O in Y₂SiO₅ by 1.3 Å, and another search could end elsewhere.", "Alone, the slab of TaO₂ has rearranged, moving an atom of O by 1.2 Å. Its bare levels are that slab's, and the work is measured against it."]}, "run_times": ["structure search with the learned potential PET-MAD and D3 (336 atoms): 1,362 s on 16 vCPUs (AMD EPYC).", "r²SCAN+rVV10 potentials and edges of a bulk crystal in our DFT code (32 atoms): 22 s on 16 vCPUs (Intel Xeon).", "HSE06 band edges of a bulk crystal in our DFT code (32 atoms): 7 s on 60 vCPUs (AMD EPYC).", "r²SCAN+rVV10 relaxation of a slab in our DFT code, 2 runs (336 atoms): 2,811 to 3,893 s each on 60 vCPUs (AMD EPYC).", "r²SCAN+rVV10 single point of a slab in our DFT code (336 atoms): 560 s on 60 vCPUs (AMD EPYC).", "r²SCAN+rVV10 relaxation of a slab in our DFT code, 2 runs (144 to 192 atoms): 499 to 603 s each on 16 vCPUs (AMD EPYC, Intel Xeon).", "r²SCAN+rVV10 single point of a slab in our DFT code, 2 runs (144 to 192 atoms): 147 to 290 s each on 16 vCPUs (AMD EPYC, Intel Xeon)."]}